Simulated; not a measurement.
{"series": "Ordered monolayers: R = 12,12,12-trifluorododecyl; bare Ni(111); 3.85 molecules per nm²", "what_changes": "the head", "about": "These values are gathered from the members' own records, and the series may have further members that aren't given here. A pair of members is compared in the methods that have both. The methods disagree on it if two put it in opposite orders, each by more than any stated margin, and it's otherwise too close to tell if one is within that margin. Signs are counted likewise. A percentage is null where the mean size is within the margin. Agreement between methods doesn't show that they're right.", "quantities": [{"quantity": "the energy of the equation, per molecule, in eV", "methods_and_checks": ["Plane-wave PAW DFT in VASP 6.6.1, at 0 K with no vibrations. rev-vdW-DF2 relaxed the structures, and r²SCAN+rVV10, optB88-vdW and BEEF-vdW are single points on those. These calculations missed our marks against measured monolayers, as their changes of work function are off by 69 to 87%, mostly too negative, and their energies are unchecked. A second, harder search of 55 random layers found a packing over 0.1 eV lower for 3 of them, by up to 0.3 eV (16%). It moved their changes of work function, which depend strongly on the packing, by about 0.14 eV (12%) on average, and by up to 1.6 eV."], "members": [{"member": "R–COOH → RCOO* + ½ H₂", "rev-vdW-DF2": -1.76, "r²SCAN+rVV10": -2.15, "optB88-vdW": -2.31, "BEEF-vdW": -1.29}, {"member": "R–PO(OH)₂ → RPO₃H* + ½ H₂", "rev-vdW-DF2": -2.28, "r²SCAN+rVV10": -2.8, "optB88-vdW": -2.87, "BEEF-vdW": -1.46}, {"member": "R–SH → RS* + ½ H₂", "rev-vdW-DF2": -2.6, "r²SCAN+rVV10": -2.84, "optB88-vdW": -3.0, "BEEF-vdW": -1.71}], "agreement": {"margin": 0.1, "all methods": {"on_each_member's_sign": {"agree": 3, "disagree": 0}, "on_each_pair's_order": {"agree": 2, "disagree": 0, "too_close_to_tell": 1}}, "r²SCAN+rVV10 against rev-vdW-DF2": {"on_each_member's_sign": {"agree": 3, "disagree": 0}, "on_each_pair's_order": {"agree": 2, "disagree": 0, "too_close_to_tell": 1}, "mean_difference": -0.383, "mean_absolute_difference_as_percent_of_the_mean_size": 17.3, "mean_absolute_difference_in_changes_between_members_as_percent_of_their_mean_size": 33.3}, "optB88-vdW against rev-vdW-DF2": {"on_each_member's_sign": {"agree": 3, "disagree": 0}, "on_each_pair's_order": {"agree": 3, "disagree": 0}, "mean_difference": -0.513, "mean_absolute_difference_as_percent_of_the_mean_size": 23.2, "mean_absolute_difference_in_changes_between_members_as_percent_of_their_mean_size": 22.6}, "BEEF-vdW against rev-vdW-DF2": {"on_each_member's_sign": {"agree": 3, "disagree": 0}, "on_each_pair's_order": {"agree": 3, "disagree": 0}, "mean_difference": 0.727, "mean_absolute_difference_as_percent_of_the_mean_size": 32.8, "mean_absolute_difference_in_changes_between_members_as_percent_of_their_mean_size": 50.0}}}, {"quantity": "the change of work function, in eV", "methods_and_checks": ["Plane-wave PAW DFT in VASP 6.6.1, at 0 K with no vibrations. rev-vdW-DF2 relaxed the structures, and r²SCAN+rVV10, optB88-vdW and BEEF-vdW are single points on those. These calculations missed our marks against measured monolayers, as their changes of work function are off by 69 to 87%, mostly too negative, and their energies are unchecked. A second, harder search of 55 random layers found a packing over 0.1 eV lower for 3 of them, by up to 0.3 eV (16%). It moved their changes of work function, which depend strongly on the packing, by about 0.14 eV (12%) on average, and by up to 1.6 eV."], "members": [{"member": "R–COOH → RCOO* + ½ H₂", "rev-vdW-DF2": -0.56, "r²SCAN+rVV10": -0.48, "optB88-vdW": -0.51, "BEEF-vdW": -0.38}, {"member": "R–PO(OH)₂ → RPO₃H* + ½ H₂", "rev-vdW-DF2": 0.27, "r²SCAN+rVV10": 0.35, "optB88-vdW": 0.32, "BEEF-vdW": 0.44}, {"member": "R–SH → RS* + ½ H₂", "rev-vdW-DF2": -0.01, "r²SCAN+rVV10": 0.11, "optB88-vdW": 0.03, "BEEF-vdW": 0.17}], "agreement": {"margin": 0.3, "all methods": {"on_each_member's_sign": {"agree": 1, "disagree": 0, "too_close_to_tell": 2}, "on_each_pair's_order": {"agree": 2, "disagree": 0, "too_close_to_tell": 1}}, "r²SCAN+rVV10 against rev-vdW-DF2": {"on_each_member's_sign": {"agree": 1, "disagree": 0, "too_close_to_tell": 2}, "on_each_pair's_order": {"agree": 2, "disagree": 0, "too_close_to_tell": 1}, "mean_difference": 0.0933, "mean_absolute_difference_as_percent_of_the_mean_size": null, "mean_absolute_difference_in_changes_between_members_as_percent_of_their_mean_size": 4.8}, "optB88-vdW against rev-vdW-DF2": {"on_each_member's_sign": {"agree": 1, "disagree": 0, "too_close_to_tell": 2}, "on_each_pair's_order": {"agree": 2, "disagree": 0, "too_close_to_tell": 1}, "mean_difference": 0.0467, "mean_absolute_difference_as_percent_of_the_mean_size": null, "mean_absolute_difference_in_changes_between_members_as_percent_of_their_mean_size": 1.2}, "BEEF-vdW against rev-vdW-DF2": {"on_each_member's_sign": {"agree": 1, "disagree": 0, "too_close_to_tell": 2}, "on_each_pair's_order": {"agree": 2, "disagree": 0, "too_close_to_tell": 1}, "mean_difference": 0.177, "mean_absolute_difference_as_percent_of_the_mean_size": null, "mean_absolute_difference_in_changes_between_members_as_percent_of_their_mean_size": 1.2}}}]}